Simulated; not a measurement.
{"formula": "Ba2YGaS5", "space_group": "P-1", "property": "orbital make-up of the electronic states", "method": {"name": "r²SCAN+rVV10, with Löwdin's projections of the states", "program": "our DFT code", "known_error": "In our tests on 61 crystals, our DFT code and VASP agreed within 0.05 eV on a centre and 1 point on a share nine times in ten, but another choice of orbitals often changes a share by 10 to 60% of itself, and typically moves a centre by 0.1 eV, or by 0.3 for an early metal's d and 0.7 for a metal's p."}, "notes": ["Our DFT code projects the states on free atoms' orbitals, made orthogonal by Löwdin's method, and our own script averages over energy, so counts and shares are approximate.", "A shell's centre is the mean energy of the middle 80% of its filled states, over all its element's atoms, and its marks are the means around their 10% and 90% points. Its count includes its share of the bonds, so a formally empty shell has one too.", "Energies are from the valence-band top, and states are counted down to −17 eV. A shell may have gaps between its marks, so its centre is a mean and needn't be a level. Weight in a distant band can pull a mark far out, and the centre too.", "The shares of the highest filled and the lowest empty state are means over any states that are degenerate with them. Those within 0.3 eV can differ, since a flatter band nearby can outweigh that state.", "The rest of the states lies in shells that aren't named, such as most elements' outer s, or in no orbital, as between the atoms. Most metals' empty p shells aren't projected on, so their neighbours' counts and shares take in part of that weight.", "The empty d shell of Ba is projected on for the shares, and not for the counts.", "The d shells of Ba and Y are wide enough to take in part of the neighbours' states, so their weight in the filled states can be too high.", "These states are calculated without spin–orbit coupling, which would split Ba 5p.", "The remaining notes are on the crystal's structure and ground state.", "The gap in r²SCAN+rVV10 is typically 20 to 30% too narrow, by our tests."], "values": {"filled_shells": {"Ba 5p": {"electrons_per_atom": 6.0, "centre_eV": -11.83, "lower_mark_eV": -12.6, "upper_mark_eV": -10.8}, "Y 4d": {"electrons_per_atom": 1.7, "centre_eV": null, "lower_mark_eV": null, "upper_mark_eV": -0.9}, "Ga 4s": {"electrons_per_atom": 0.9, "centre_eV": -7.56, "lower_mark_eV": -13.1, "upper_mark_eV": -5.1}, "Ga 4p": {"electrons_per_atom": 1.8, "centre_eV": null, "lower_mark_eV": null, "upper_mark_eV": -2.1}, "S 3p": {"electrons_per_atom": 5.0, "centre_eV": -1.6, "lower_mark_eV": -3.5, "upper_mark_eV": -0.5}}, "shares_within_0.3_eV_of_the_valence_band_top_percent": {"S 3p": 92, "Ba 5d": 3, "Y 4d": 2, "the rest": 3}, "shares_within_0.3_eV_of_the_conduction_band_bottom_percent": {"Y 4d": 44, "Ba 5d": 40, "S 3p": 6, "Ga 4p": 1, "the rest": 8}, "shares_of_the_highest_filled_state_percent": {"S 3p": 95, "Y 4d": 2, "Ba 5d": 1, "the rest": 2}, "shares_of_the_lowest_empty_state_percent": {"Ba 5d": 45, "Y 4d": 42, "S 3p": 4, "Ga 4p": 1, "the rest": 8}}, "structure": {"cell": {"a": 7.045, "b": 8.379, "c": 9.061, "alpha": 103.61, "beta": 103.15, "gamma": 107.5}, "sites": [["Ba", "2i", 0.1306, 0.4755, 0.2878], ["Ba", "2i", 0.1659, 0.9916, 0.2967], ["Y", "2i", 0.4964, 0.2293, 0.9976], ["Ga", "2i", 0.3047, 0.3712, 0.6876], ["S", "2i", -0.0052, 0.2429, 0.4949], ["S", "2i", 0.209, 0.9119, 0.9469], ["S", "2i", 0.2153, 0.4079, 0.9239], ["S", "2i", 0.4819, 0.6478, 0.6893], ["S", "2i", 0.4876, 0.1892, 0.6866]], "relaxed_in": "r²SCAN+rVV10", "starting_structure": "a guess, made by putting other elements into another crystal's structure, and relaxing or resizing it with learned potentials"}, "ground_state": {"method": "r²SCAN+rVV10", "program": "our DFT code", "energy_above_hull_meV_per_atom": 0, "magnetic_order": "none"}, "notes_on_the_results": {"notes": ["Part of Y 4d lies far down, among the s bands, which pull its lower mark down to −11.4 eV, and can pull its centre too, which comes out at −3.01 eV, so neither is given as a value.", "Part of Ga 4p lies far down, among the s bands, which pull its lower mark down to −12.4 eV, and can pull its centre too, which comes out at −6.09 eV, so neither is given as a value.", "The highest energy at which Ba 5p holds most of the states is −11.42 eV, with no empty range between that and the next filled states."]}, "run_times": {"this_property": ["Our DFT code, r²SCAN+rVV10 single point with density of states, 2 runs (18 atoms, 48 k-points, 504-point k-mesh for the density of states): 75 s to 1.9 min each on 16 vCPUs (AMD EPYC).", "Of these, the runs added for the analysis of the shells (methods run: r²SCAN+rVV10) used 30 vCPU-minutes.", "Of these, the runs added for the analysis of the band edges (methods run: r²SCAN+rVV10) used 20 vCPU-minutes.", "A calculation may also rest on runs that weren't added for it."]}}